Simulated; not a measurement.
{"formula": "SrPt2Zn3", "space_group": "P6/mmm", "property": "Bader charges", "method": {"name": "r²SCAN, with Bader's analysis of the density", "program": "our DFT code", "known_error": "In our tests on over 100 crystals, our DFT code's and VASP's mean charges of an element differed by 0.01 e in the median, and by about 0.3 e at most, in perchlorates, where our DFT code's match a calculation with all the electrons."}, "notes": ["Sites are numbered by element in the order of the structure's list, and are given only where an element's atoms differ by 0.05 e or more.", "A Bader charge is not an oxidation state: in a salt it's usually smaller, and in an alloy it also counts how the atoms share the space.", "Our own script averages the atoms' charges, and gives any maximum of the density on a bond between two like atoms of a non-metal or metalloid to those atoms.", "Electrons between the atoms, as in an electride, count as an atom's unless the density has a maximum there.", "The values leave out spin–orbit coupling."], "caution": "The crystal's structure or ground state is in some doubt; see the notes after the results.", "values": {"mean_charges_e": {"Sr": 1.4, "Pt": -1.13, "Zn": 0.29}, "charges_of_unlike_sites_e": {"Sr1": 1.36, "Sr2": 1.42}, "mean_basin_volumes_Å3": {"Sr": 17.6, "Pt": 23.7, "Zn": 15.1}}, "structure": {"cell": {"a": 9.489, "c": 4.247}, "sites": [["Sr", "1a", 0, 0, 0], ["Sr", "2d", "1/3", "2/3", 0.5], ["Pt", "6l", 0.1859, 0.3718, 0], ["Zn", "3f", 0.5, 0, 0], ["Zn", "6k", 0.2878, 0, 0.5]], "relaxed_in": "r²SCAN", "starting_structure": "a guess, made by putting other elements into another crystal's structure, and relaxing or resizing it with learned potentials"}, "ground_state": {"method": "r²SCAN", "program": "our DFT code", "energy_above_hull_meV_per_atom": 0, "magnetic_order": "none"}, "notes_on_the_results": {"notes": ["The remaining notes are on the crystal's structure and ground state.", "Learned potentials relaxed some other structures of this formula and put them higher, and DFT didn't calculate them, so one may still be lower."]}, "run_times": {"this_property": ["Our DFT code, r²SCAN single point with Bader charges (18 atoms, 324 k-points): 88 s on 4 vCPUs (AMD EPYC)."]}}